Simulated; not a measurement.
{"formula": "CdGa2I6", "space_group": "R3", "property": "effective masses", "method": {"name": "r²SCAN+rVV10 without spin–orbit coupling or phonons, as the bare bands' conductivity masses, averaged over each edge's carriers at 300 K", "program": "The DFT code and BoltzTraP2 26.3.1", "known_error": "In our tests against HSE06 with spin–orbit coupling, r²SCAN's mean masses were 8% off for the electrons of 12 semiconductors and 13% off for the holes of nine, which were mostly too light."}, "notes": ["A carrier's mass is the harmonic mean over directions.", "The distance to the next band is the least at one k-point, among the states within 0.1 eV of the edge.", "Spin–orbit coupling on its heavy atoms can change the masses markedly.", "Coordinates of k are in the reciprocal axes of the conventional cell.", "The remaining notes are on the crystal's structure and ground state.", "The gap of a halide in r²SCAN+rVV10 is typically 25 to 35% too narrow, by our tests."], "values": {"electron_mass_mₑ": 0.49, "electron_masses_by_direction_mₑ": {"in the ab plane": 0.44, "along c": 0.63}, "electron_density_of_states_mass_mₑ": 0.47, "effective_density_of_conduction_states_at_300_K_per_cm3": 8.1e+18, "conduction_bottom_at": "Γ", "distance_to_the_next_conduction_band_eV": 0.7, "hole_mass_mₑ": 1.4, "hole_masses_by_direction_mₑ": {"in the ab plane": 1.5, "along c": 1.2}, "hole_density_of_states_mass_mₑ": 2.7, "effective_density_of_valence_states_at_300_K_per_cm3": 1.1e+20, "valence_top_at": "zone-boundary point k = (0, 0.5, 1)", "distance_to_the_next_valence_band_eV": 0.64}, "structure": {"cell": {"a": 7.231, "c": 22.468}, "sites": [["Cd", "3a", 0, 0, 0], ["Ga", "3a", 0, 0, 0.2802], ["Ga", "3a", 0, 0, 0.3852], ["I", "9b", -0.0042, 0.6781, 0.9115], ["I", "9b", -0.0021, 0.3189, 0.0884]], "relaxed_in": "r²SCAN+rVV10", "starting_structure": "a guess, made by putting other elements into another crystal's structure, and relaxing or resizing it with learned potentials"}, "ground_state": {"method": "r²SCAN+rVV10", "program": "dft", "energy_above_hull_meV_per_atom": 0, "magnetic_order": "none"}, "run_times": {"this_property": ["r²SCAN+rVV10 single point with band energies (9 atoms, 25 k-points, bands at 35 k-points): 28 s on 4 vCPUs (Intel Xeon).", "r²SCAN+rVV10 single point with band energies, 4 runs (9 atoms, 25 k-points): from 31 s (bands at 163 k-points) to 58 s (bands at 265 k-points) on 16 vCPUs (Intel Xeon), summing to 3.1 min.", "BoltzTraP2, band interpolation and Boltzmann transport (9 atoms, 2 bands, 423 irreducible k-points): 5 s on 4 vCPUs (Intel Xeon).", "Together these used 52 vCPU-minutes."]}}